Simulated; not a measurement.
{"property": "nucleation of a metal on a surface: a small cluster, flat against heaped", "metal": "Mn", "atoms": 2, "substrate": "α-cristobalite SiO₂(101) with 4.9 F per nm²", "series": ["Mn clusters on α-cristobalite SiO₂(101) with 4.9 F per nm², by the number of atoms", "Clusters of 2 atoms on α-cristobalite SiO₂(101) with 4.9 F per nm², by the metal", "Clusters of 2 Mn atoms, by the substrate"], "slab": "The slab was cut from the bulk crystal, with two sheets of tetrahedra. Its lowest layers are held at the bulk's places, and their cut bonds are capped with H. Its top was annealed with the learned potential PET-MAD-S 1.6, and r²SCAN+rVV10 then chose among several forms. Its cell has 104 atoms.", "method": "Plane-wave PAW DFT, with a dipole correction, a 2×2 k-mesh and 0.03 eV of Gaussian smearing, from which the energies are extrapolated to none. r²SCAN+rVV10 (cutoff 570 eV) chose the structures. PBEsol (510 eV) and rev-vdW-DF2 (510 eV) relaxed those again wherever they give a value, with no wider search. All are on r²SCAN+rVV10's lattice. HSE06+D3(BJ) (510 eV) gives single points on r²SCAN+rVV10's structures. In the DFT code each final energy had a search for lower electronic states with collinear spins, which doesn't try every magnetic order. There is no spin–orbit, zero-point or thermal term, and no vibrations were calculated. The free atom is in each method's lowest state, which needn't be the real atom's.", "search": "The learned potentials PET-MAD-S v1.6.0 and PET-OMat-S v1.0.0 (with D3) and a third one relaxed 350 random, grown and altered starts, and any that split or came within 4.3 Å of its periodic image was dropped. r²SCAN+rVV10 at 450 eV on a 1×1 k-mesh shifted off Γ began to relax 17 of their low structures, and went on with 8, of which 2 had the full settings. A potential also chose some of the relaxations' steps, but every structure here ends on DFT's own forces (at most 0.06 eV/Å, or 0.08 in the other relaxed methods).", "definitions": "A cluster is heaped if an atom sits on top of others, or stands over 1.2 Å above one and clearly further from the slab, so an upright one counts. Any other is called flat, and can be tilted, puckered or even three-dimensional. Either may be a saddle. One under which a bond of the slab has parted counts apart, as reacted. Reactions, alloying and defects weren't searched for. But for their difference, the energies are of the lower of flat and heaped, and a positive binding is a gain.", "known_errors": "This method missed our own marks against measurements. In r²SCAN+rVV10, dimers' binding on metals had a median error of 47% (0.09 eV; always guessing the measured median gives 34%), too strong in 6 of 14, with the right sign in 10 of 11 changes over 0.1 eV. Lone atoms' binding, nearly all on metals, had a median error of 26% (0.53 eV; always guessing the measured median gives 15%), too strong in 21 of 26, with the right sign in 48 of 62 changes over 0.1 eV. Whether the flat cluster of six is the lower gave the observed wetting in 50 of 59 pairs, and wrongly said 'wets' in 9 and 'does not wet' in 0, while guessing that metals alone are wetted gets 50. No nitride, silica or passivated face was among these. A search of twice the effort from another seed, on 25 random pairs of this sort, ended over 0.1 eV lower for 8 of 129 structures and as much higher for 1 (by at most 1.2 eV, or 11% of that one's binding against free atoms). It found 6 forms that the first hadn't, and missed 3. With a denser mesh (and a metal one layer thicker) or a wider sheet, the binding per atom of 12 clusters of four against free atoms moved by at most 0.09 eV (2%). Heaped less flat moved by at most 0.11 eV (10% of its mean size), but for one case whose new search missed the lowest heap, by 2.0 eV.", "doubts": ["Some of these results are doubtful; see the notes after them."], "energies_eV": {"binding per atom, against lone adatoms": {"r²SCAN+rVV10": 0.54, "PBEsol": 0.86, "rev-vdW-DF2": 0.5, "HSE06+D3(BJ)": 0.03}, "binding of the last atom, against a lone adatom": {"r²SCAN+rVV10": 1.07, "PBEsol": 1.72, "rev-vdW-DF2": 1.01, "HSE06+D3(BJ)": 0.06}, "binding per atom, against free atoms": {"r²SCAN+rVV10": 0.69, "PBEsol": 0.92, "rev-vdW-DF2": 0.64, "HSE06+D3(BJ)": 0.34}}, "agreement_on_the_sign": {"binding per atom, against lone adatoms": "too close to tell, as a value is within 0.04 eV of zero"}, "forms_not_found": {"heaped": "Of the heaped structures that r²SCAN+rVV10 followed, 6 became flat."}, "reacted_over_the_lowest_intact_in_r²SCAN+rVV10_eV": -0.78, "structures_in_r²SCAN+rVV10": {"surface_cell_ang": [[12.86, 0.0], [-2.05, 12.69]], "flat": {"shape": "a line", "raised_atoms": 0, "distances_between_neighbours_ang": [2.58], "each_atom's_nearest_in_the_slab_ang": ["O 2.12", "F 2.02"], "heights_over_the_clean_slab's_highest_atom_but_H_ang": [0.63, 0.97], "largest_move_of_a_slab_atom_but_H_ang": 1.65, "bader_charge_e": 1.18, "atoms'_Hirshfeld_moments_muB": [5.1, -5.1], "moment_of_the_cell_muB": 0.0, "highest_filled_and_lowest_empty_level_on_the_mesh_from_the_vacuum_eV": [-4.87, -3.46], "binding_within_the_cluster_lifted_off_and_frozen_eV": 0.61, "binding_of_that_frozen_cluster_to_the_slab_eV": 0.77, "distance_to_its_periodic_image_ang": 11.1, "atoms_from_its_middle_ang": ["Mn 0.96 0.85 -0.17", "Mn -0.96 -0.85 0.17"], "nearest_slab_atoms_ang": ["F -2.08 -0.80 -1.51", "O 0.71 1.59 -2.15", "Si -0.72 0.48 -2.06", "F -0.73 -3.71 -1.24"]}, "reacted": {"shape": "a line", "distances_between_neighbours_ang": [2.73], "each_atom's_nearest_in_the_slab_ang": ["F 1.91", "F 2.05"], "heights_over_the_clean_slab's_highest_atom_but_H_ang": [0.42, 2.06], "slab_bonds_parted": {"F–Si": 1}, "largest_move_of_a_slab_atom_but_H_ang": 2.99, "bader_charge_e": 1.3, "atoms'_Hirshfeld_moments_muB": [4.4, 5.4], "moment_of_the_cell_muB": 10.0, "highest_filled_and_lowest_empty_level_on_the_mesh_from_the_vacuum_eV": [-5.03, -3.13], "distance_to_its_periodic_image_ang": 10.9, "atoms_from_its_middle_ang": ["Mn 1.05 -0.31 -0.82", "Mn -1.05 0.31 0.82"], "nearest_slab_atoms_ang": ["F 0.99 0.46 0.93", "Si 1.02 -1.43 -3.04", "F 0.94 2.69 -1.30"]}}, "states_in_HSE06+D3(BJ)": {"flat": {"moment_of_the_cell_muB": 0.0, "highest_filled_and_lowest_empty_level_on_the_mesh_from_the_vacuum_eV": [-4.99, -2.85]}, "clean slab": {"band_edges_from_the_vacuum_on_a_2x2_mesh_through_Gamma_eV": [-10.29, -2.06]}}, "lone_adatom": {"binding_against_the_free_atom_eV": {"r²SCAN+rVV10": 0.15, "PBEsol": 0.06, "rev-vdW-DF2": 0.14, "HSE06+D3(BJ)": 0.31}, "in_r²SCAN+rVV10": {"each_atom's_nearest_in_the_slab_ang": ["F 3.74"], "heights_over_the_clean_slab's_highest_atom_but_H_ang": [1.7], "largest_move_of_a_slab_atom_but_H_ang": 0.02, "bader_charge_e": 0.08, "atoms'_Hirshfeld_moments_muB": [5.0], "moment_of_the_cell_muB": 5.0, "highest_filled_and_lowest_empty_level_on_the_mesh_from_the_vacuum_eV": [-4.7, -2.9]}}, "free_atom's_unpaired_electrons": {"r²SCAN+rVV10": 5.0, "PBEsol": 5.0, "rev-vdW-DF2": 5.0, "HSE06+D3(BJ)": 5.0}, "clean_slab_in_r²SCAN+rVV10": {"band_edges_from_the_vacuum_on_a_2x2_mesh_through_Gamma_eV": [-9.39, -2.32]}, "notes_on_the_results": {"doubts": ["With 2 Mn a reacted structure lies lower in r²SCAN+rVV10, so the intact ones that the energies use are only metastable."]}, "run_times": ["relaxations with a learned potential, and not DFT, 5 runs (105 to 106 atoms): 1 to 10 s each on one shared H100.", "search for a cluster's structures on the learned potential PET-MAD-S v1.6.0, 2 runs (105 to 106 atoms): 379 to 619 s each on 8 vCPUs (AMD EPYC).", "search for a cluster's structures on the learned potential PET-OMat-S v1.0.0, 2 runs (105 to 106 atoms): 330 to 740 s each on 8 vCPUs (AMD EPYC).", "r²SCAN+rVV10 points of a first look at a cluster, in the DFT code, 7 runs (105 to 106 atoms): 192 to 423 s each on 8 vCPUs (AMD EPYC, AMD EPYC 9755, Intel Xeon).", "r²SCAN+rVV10 points of a first look at a cluster (first steps chosen on PET-MAD-S v1.6.0, corrected to them), in the DFT code, 13 runs (105 to 106 atoms): 223 to 1,808 s each on 8 vCPUs (AMD EPYC, AMD EPYC 9755, Intel Xeon).", "r²SCAN+rVV10 points of a first look at a cluster (first steps chosen on PET-OMat-S v1.0.0, corrected to them), in the DFT code, 5 runs (105 to 106 atoms): 308 to 703 s each on 8 vCPUs (AMD EPYC, AMD EPYC 9755, Intel Xeon).", "r²SCAN+rVV10 points that relax a cluster, in the DFT code, 4 runs (105 to 106 atoms): 135 to 304 s each on 8 vCPUs (AMD EPYC, Intel Xeon).", "r²SCAN+rVV10 points that relax a cluster (first steps chosen on PET-OMat-S v1.0.0, corrected to them), in the DFT code, 3 runs (105 to 106 atoms): 545 to 820 s each on 8 vCPUs (AMD EPYC).", "r²SCAN+rVV10 points that relax a cluster (first steps chosen on PET-MAD-S v1.6.0, corrected to them), in the DFT code, 5 runs (106 atoms): 1,334 to 6,141 s each on 8 vCPUs (AMD EPYC, AMD EPYC 9755, Intel Xeon).", "r²SCAN+rVV10 points that relax a cluster, with the search for lower states, in the DFT code, 4 runs (105 to 106 atoms): 256 to 423 s each on 16 vCPUs (AMD EPYC, Intel Xeon).", "PBEsol points that relax a cluster, with the search for lower states, in the DFT code, 2 runs (105 to 106 atoms): 157 to 590 s each on 16 vCPUs (AMD EPYC, Intel Xeon).", "rev-vdW-DF2 points that relax a cluster, with the search for lower states, in the DFT code, 2 runs (105 to 106 atoms): 184 to 866 s each on 16 vCPUs (AMD EPYC, Intel Xeon 6975P-C).", "HSE06+D3(BJ) single point of a cluster on its slab, with the search for lower states, in the DFT code, 2 runs (105 to 106 atoms): 1,007 to 1,978 s each on 32 vCPUs (AMD EPYC, Intel Xeon).", "r²SCAN+rVV10 single points of a cluster lifted off its slab, with the search for lower states, in the DFT code (2 atoms): 756 s on 8 vCPUs (Intel Xeon).", "r²SCAN+rVV10 relaxation of a clean slab (104 atoms): 128 s on 16 vCPUs (AMD EPYC).", "test of whether clusters break a slab's bonds, on the learned potential PET-MAD-S v1.6.0 (108 atoms): 257 s on 4 vCPUs (Intel Xeon).", "test of whether clusters break a slab's bonds, on the learned potential PET-OMat-S v1.0.0 (108 atoms): 155 s on 4 vCPUs (Intel Xeon).", "drawing of a cluster's random starts, 14 runs (105 to 110 atoms): 2 to 4 s each on 4 vCPUs (AMD EPYC, Intel Xeon).", "PBEsol relaxation of a clean slab, 2 runs (104 atoms): 28 to 77 s each on 16 vCPUs (AMD EPYC).", "rev-vdW-DF2 relaxation of a clean slab, 2 runs (104 atoms): 52 to 108 s each on 16 vCPUs (AMD EPYC).", "r²SCAN+rVV10 single point of a clean slab, with the search for lower states, in the DFT code (104 atoms): 101 s on 16 vCPUs (AMD EPYC).", "r²SCAN+rVV10 states of a free atom in the DFT code (1 atoms): 38 s on 8 vCPUs (AMD EPYC).", "r²SCAN+rVV10 single point of a clean slab, for its band edges, in the DFT code (104 atoms): 9 s on one H200.", "PBEsol single point of a clean slab, with the search for lower states, in the DFT code (104 atoms): 59 s on 16 vCPUs (AMD EPYC).", "PBEsol states of a free atom in the DFT code (1 atoms): 24 s on 8 vCPUs (Intel Xeon).", "rev-vdW-DF2 single point of a clean slab, with the search for lower states, in the DFT code (104 atoms): 75 s on 16 vCPUs (AMD EPYC).", "rev-vdW-DF2 states of a free atom in the DFT code (1 atoms): 78 s on 8 vCPUs (Intel Xeon).", "HSE06+D3(BJ) single point of a clean slab, with the search for lower states, in the DFT code (104 atoms): 43 s on one H200.", "HSE06+D3(BJ) states of a free atom in the DFT code (1 atoms): 58 s on 8 vCPUs (Intel Xeon).", "HSE06+D3(BJ) single point of a clean slab, for its band edges, in the DFT code (104 atoms): 10 s on one H100."]}